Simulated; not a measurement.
{"material": "Fm-3m SrS(100) on R-3m RbHoSe₂(0001)", "family": "junctions of semiconductors and insulators", "design": {"substrate": "RbHoSe2", "film": "SrS", "fit": 1}, "method": "One abrupt interface between two stoichiometric slabs in vacuum, at 0 K, with the film strained to the substrate. Indices are on the axes of each space group's standard setting. Each crystal was relaxed beforehand in r²SCAN+rVV10 in VASP. The learned potential PET-MAD ranked its faces and endings, and with D3 chose the arrangement, and but for magnetic metals and some other magnets set the film's thinning and inner displacements and each slab's far face, which DFT holds as they are. r²SCAN+rVV10 in our DFT code (PAW, 480 eV, dipole correction) relaxed up to 6 Å on each side of the interface, and the same atoms of each slab alone, for up to three pairs of endings. The values are those of the pair with the highest work of separation less the cost of its two cuts, which is the potential's less what the bare slabs gain in DFT. Band edges are those of the unstrained bulk crystals in HSE06, plus any spin–orbit shift from r²SCAN in VASP, lined up by the atoms' potentials in each slab's middle, and followed to the interface along any field there.", "check_against_measurements": {"summary": "The valence offsets were compared with published measurements on 103 pairs, whatever face was measured, and the conduction offsets on 40, many of them derived from measured gaps. They were 0.91 and 0.93 eV off (root mean square). Half of the valence offsets were within 0.38 eV, but 19 missed by over 1 eV, and the worst by 3.9 eV. Sorted afterwards, those with a face that is said to be made neutral by a partly filled plane, or with a warning of a field, did no better than predicting no change, and those with a gap of over 6 eV were about 1.2 eV off. The work and the dipole are unchecked. About a fifth of the library was added after this comparison: most of its magnets, ordered alloys and semimetals, every crystal of over 24 atoms, and those with Pr, Nd or a noble gas.", "properties": {"valence offset": {"bar": "missed, with a mean error in a change of 0.92 eV, against a bar of 0.35 and 1.76 for predicting no change", "least_change_taken_as_resolved": "0.95 eV"}, "conduction offset": {"bar": "missed, with a mean error in a change of 0.70 eV, against a bar of 0.35 and 1.42 for predicting no change", "least_change_taken_as_resolved": "0.95 eV"}}}, "known_limit": "Where our DFT code holds a lanthanide's 4f shell in the core, it uses pslibrary's PAW files with an added f projector. That projector was set by agreement with VASP, so a repeat in VASP isn't wholly independent. Our DFT code often warns that a k-mesh, which is shifted off Γ, lacks the crystal's symmetry. For 107 bulk crystals with that warning, the HSE06 gaps were within 0.1 eV of VASP's. Its effect on the slabs is untested.", "warnings": ["The 4f electrons of Ho are held in the core, as for a trivalent atom, by pslibrary's PAW files with an added f projector that was set by agreement with VASP.", "Nothing tests how far the two crystals would react in time, or whether this interface could be grown. Other faces, endings or oxygen contents can give very different values."], "caution": "Some of these results are doubtful; see the notes after them.", "substrate": {"formula": "RbHoSe2", "space_group": "R-3m", "lattice_lengths_A": [4.176, 4.176, 23.696], "face": "(0001)", "cells_in_the_ending": 2, "outer_planes_before_relaxing": "Rb, Se₂ at 2.4 Å", "on_the_relaxed_bare_face": "each element's outermost atom lies at a depth of 0.0 Å for Rb, 2.1 Å for Se and 3.6 Å for Ho", "hse06_gap_eV": 2.56, "r2scan_rvv10_gap_without_spin_orbit_coupling_eV": 2.26, "spin_orbit_coupling_included": true, "bare_ionisation_energy_eV": 1.81, "bare_electron_affinity_eV": -0.75}, "film": {"formula": "SrS", "space_group": "Fm-3m", "lattice_lengths_A": [6.025, 6.025, 6.025], "face": "(100)", "cells_in_the_ending": 1, "outer_planes_before_relaxing": "SrS, SrS at 3.0 Å", "on_the_relaxed_bare_face": "each element's outermost atom lies at a depth of 0.0 Å for S and 0.0 Å for Sr", "note": "The lattice lengths are the unstrained crystal's, and the bare levels the strained film's.", "hse06_gap_eV": 3.42, "r2scan_rvv10_gap_without_spin_orbit_coupling_eV": 2.86, "spin_orbit_coupling_included": true, "bare_ionisation_energy_eV": 5.13, "bare_electron_affinity_eV": 1.72}, "fit": "5 cells of SrS(100) on 6 of RbHoSe₂(0001), with [011] along [11-20], in 90.6 Å² and 132 atoms; the film is strained by +1.9% and −2.0% in the plane and +0.2% along its normal", "values": {"valence_offset_eV": -3.11, "conduction_offset_eV": -2.26, "work_of_separation_J_per_m2": 0.17, "shortest_distance_across_A": 3.53, "interface_dipole_eV": 0.21, "alignment": "staggered (type II), with the lower conduction edge in SrS and the higher valence edge in RbHoSe₂"}, "standard_errors": {}, "definitions": {"valence_offset_eV": "The film's valence edge less the substrate's.", "conduction_offset_eV": "The film's conduction edge less the substrate's.", "work_of_separation_J_per_m2": "The energy to part the interface into two relaxed slabs, with the film still strained.", "shortest_distance_across_A": "The shortest distance between an atom of the substrate and one of the film.", "interface_dipole_eV": "How far joining raises the film's levels against the substrate's, from where a common vacuum level puts them."}, "search": ["the learned potential PET-MAD, with D3's dispersion, relaxed 32 placings, and has a work of separation of 0.20 J/m² for this one", "RbHoSe₂(0001) is made neutral by a partly filled outer plane, and ends, before relaxing and in 2 cells of its face, in Rb, Se₂ at 2.4 Å", "SrS ends, before relaxing and in one cell of its face, in SrS, SrS at 3.0 Å", "the potential has no spin, and was given Y in place of Ho"], "other_endings": [], "bonding": "shortest distance across 3.53 Å (S–Rb, the film's atom first); contacts within 1.17 times their covalent radii and 0.7 Å of both atoms' shortest: S–Rb 2.2 per nm² at 3.53–3.64 Å, Sr–Rb 3.3 per nm² at 4.18–4.31 Å", "structure": {"cell_A": [[-2.088, 3.617, 0.0], [-18.793, -10.85, 0.0], [0.0, 0.0, 56.0]], "symbols": "Rb Se Se Ho Ho Se Se Rb Rb Se Se Ho Ho Se Se Rb Rb Se Se Ho Ho Se Se Rb Rb Se Se Ho Ho Se Se Rb Rb Se Se Ho Ho Se Se Rb Rb Se Se Ho Ho Se Se Rb Rb Se Se Ho Ho Se Se Rb Rb Se Se Ho Ho Se Se Rb Rb Se Se Ho Ho Se Se Rb Sr S Sr S Sr S Sr S Sr S Sr S Sr S Sr S Sr S Sr S Sr S Sr S Sr S Sr S Sr S Sr S Sr S Sr S Sr S Sr S Sr S Sr S Sr S Sr S Sr S Sr S Sr S Sr S Sr S Sr S", "substrate_atoms": 72, "positions_from_the_learned_potential_A": [[-4.19, -0.01, 7.1], [-6.28, -1.21, 9.22], [-4.17, 2.42, 9.21], [-2.08, 1.21, 10.78], [-6.28, 1.19, 10.79], [-4.18, -0.0, 12.36], [-0.0, -0.0, 12.36], [-2.09, -1.21, 14.76], [-6.26, -1.21, 14.76], [-6.26, 1.21, 17.16], [-2.09, 1.21, 17.16], [-0.0, -0.0, 18.71], [-4.18, -0.0, 18.71], [-2.09, -1.21, 20.26], [-6.26, -1.21, 20.26], [-2.09, 1.21, 22.66], [-4.18, -2.41, 22.66], [-4.2, -0.0, 24.99], [-6.25, -3.61, 25.0], [-6.29, -1.21, 26.63], [-2.08, -1.19, 26.57], [-2.07, 1.22, 28.11], [-4.17, -2.4, 28.16], [-4.1, 0.05, 30.29], [-10.46, -3.63, 7.1], [-12.54, -4.83, 9.22], [-10.43, -1.2, 9.21], [-8.34, -2.41, 10.78], [-12.55, -2.42, 10.79], [-10.44, -3.62, 12.36], [-6.26, -3.62, 12.36], [-8.35, -4.82, 14.76], [-12.53, -4.82, 14.76], [-12.53, -2.41, 17.16], [-8.35, -2.41, 17.16], [-6.26, -3.62, 18.71], [-10.44, -3.62, 18.71], [-8.35, -4.82, 20.26], [-12.53, -4.82, 20.26], [-8.35, -2.41, 22.66], [-10.44, -6.03, 22.66], [-10.46, -3.63, 24.99], [-12.53, -7.23, 24.99], [-12.57, -4.84, 26.61], [-10.43, -1.2, 26.58], [-8.36, -2.41, 28.14], [-10.46, -6.03, 28.13], [-10.48, -3.62, 30.27], [-16.72, -7.25, 7.1], [-18.8, -8.45, 9.22], [-16.7, -4.82, 9.21], [-14.6, -6.02, 10.78], [-18.81, -6.04, 10.79], [-16.7, -7.23, 12.36], [-12.53, -7.23, 12.36], [-14.62, -8.44, 14.76], [-18.79, -8.44, 14.76], [-18.79, -6.03, 17.16], [-14.62, -6.03, 17.16], [-12.53, -7.23, 18.71], [-16.7, -7.23, 18.71], [-14.62, -8.44, 20.26], [-18.79, -8.44, 20.26], [-14.62, -6.03, 22.66], [-16.7, -9.64, 22.66], [-16.71, -7.23, 24.99], [-18.79, -10.84, 24.98], [-18.81, -8.44, 26.59], [-14.61, -8.42, 26.6], [-14.63, -6.03, 28.15], [-16.72, -9.64, 28.14], [-16.79, -7.27, 30.34], [-14.57, -5.83, 48.86], [-11.65, -6.55, 48.9], [-15.41, -8.72, 45.92], [-14.57, -5.82, 45.9], [-14.58, -5.83, 42.9], [-15.41, -8.72, 42.9], [-15.41, -8.72, 39.88], [-14.58, -5.83, 39.88], [-14.57, -5.83, 36.89], [-15.42, -8.72, 36.88], [-15.39, -8.71, 34.01], [-14.6, -5.84, 33.83], [-10.82, -3.66, 48.86], [-7.89, -4.38, 48.9], [-11.65, -6.55, 45.92], [-10.82, -3.65, 45.9], [-10.82, -3.66, 42.9], [-11.66, -6.55, 42.9], [-11.66, -6.55, 39.88], [-10.82, -3.66, 39.88], [-10.82, -3.66, 36.87], [-11.65, -6.55, 36.84], [-11.67, -6.57, 33.93], [-10.81, -3.66, 33.76], [-7.06, -1.49, 48.86], [-4.13, -2.21, 48.9], [-7.89, -4.38, 45.92], [-7.06, -1.48, 45.9], [-7.06, -1.49, 42.9], [-7.9, -4.38, 42.9], [-7.9, -4.38, 39.88], [-7.06, -1.49, 39.88], [-7.06, -1.49, 36.9], [-7.9, -4.38, 36.85], [-7.86, -4.37, 33.96], [-7.05, -1.48, 33.86], [-3.3, 0.68, 48.86], [-0.38, -0.04, 48.9], [-4.13, -2.21, 45.92], [-3.3, 0.69, 45.9], [-3.3, 0.68, 42.9], [-4.14, -2.21, 42.9], [-4.14, -2.21, 39.88], [-3.3, 0.68, 39.88], [-3.29, 0.69, 36.86], [-4.13, -2.21, 36.87], [-4.15, -2.23, 33.99], [-3.31, 0.68, 33.76], [-18.33, -8.0, 48.86], [-15.41, -8.72, 48.9], [-0.37, -0.04, 45.92], [-18.33, -7.99, 45.9], [-18.34, -8.0, 42.9], [-0.38, -0.04, 42.9], [-0.38, -0.04, 39.88], [-18.34, -8.0, 39.88], [-18.34, -8.0, 36.87], [-0.37, -0.04, 36.81], [-0.36, -0.03, 33.88], [-18.3, -7.98, 33.77]], "relaxed_positions_A": [[-4.19, -0.01, 7.1], [-6.28, -1.21, 9.22], [-4.17, 2.42, 9.21], [-2.08, 1.21, 10.78], [-6.28, 1.19, 10.79], [-4.18, 0.0, 12.36], [0.0, 0.0, 12.36], [-2.09, -1.21, 14.76], [-6.26, -1.21, 14.76], [-6.26, 1.21, 17.16], [-2.09, 1.21, 17.16], [0.0, 0.0, 18.71], [-4.18, 0.0, 18.71], [-2.09, -1.21, 20.26], [-6.26, -1.21, 20.26], [-2.09, 1.21, 22.66], [-4.18, -2.41, 22.66], [-4.19, 0.0, 25.08], [-6.26, -3.61, 25.07], [-6.29, -1.21, 26.64], [-2.07, -1.19, 26.62], [-2.06, 1.23, 28.17], [-4.19, -2.41, 28.19], [-4.12, 0.05, 30.24], [-10.46, -3.63, 7.1], [-12.54, -4.83, 9.22], [-10.43, -1.2, 9.21], [-8.34, -2.41, 10.78], [-12.55, -2.42, 10.79], [-10.44, -3.62, 12.36], [-6.26, -3.62, 12.36], [-8.35, -4.82, 14.76], [-12.53, -4.82, 14.76], [-12.53, -2.41, 17.16], [-8.35, -2.41, 17.16], [-6.26, -3.62, 18.71], [-10.44, -3.62, 18.71], [-8.35, -4.82, 20.26], [-12.53, -4.82, 20.26], [-8.35, -2.41, 22.66], [-10.44, -6.03, 22.66], [-10.45, -3.62, 25.07], [-12.53, -7.23, 25.06], [-12.57, -4.84, 26.62], [-10.43, -1.19, 26.62], [-8.35, -2.4, 28.18], [-10.48, -6.04, 28.16], [-10.48, -3.62, 30.22], [-16.72, -7.25, 7.1], [-18.8, -8.45, 9.22], [-16.7, -4.82, 9.21], [-14.6, -6.02, 10.78], [-18.81, -6.04, 10.79], [-16.7, -7.23, 12.36], [-12.53, -7.23, 12.36], [-14.62, -8.44, 14.76], [-18.79, -8.44, 14.76], [-18.79, -6.03, 17.16], [-14.62, -6.03, 17.16], [-12.53, -7.23, 18.71], [-16.7, -7.23, 18.71], [-14.62, -8.44, 20.26], [-18.79, -8.44, 20.26], [-14.62, -6.03, 22.66], [-16.7, -9.64, 22.66], [-16.71, -7.23, 25.06], [-18.79, -10.84, 25.05], [-18.81, -8.44, 26.6], [-14.6, -8.42, 26.62], [-14.62, -6.02, 28.18], [-16.73, -9.65, 28.16], [-16.77, -7.25, 30.24], [-14.56, -5.83, 48.77], [-11.64, -6.55, 48.82], [-15.4, -8.72, 45.83], [-14.56, -5.82, 45.81], [-14.57, -5.83, 42.81], [-15.4, -8.72, 42.81], [-15.4, -8.72, 39.79], [-14.57, -5.83, 39.79], [-14.56, -5.82, 36.79], [-15.41, -8.72, 36.82], [-15.38, -8.71, 33.91], [-14.59, -5.84, 33.81], [-10.8, -3.66, 48.77], [-7.88, -4.38, 48.82], [-11.64, -6.55, 45.83], [-10.8, -3.65, 45.81], [-10.81, -3.66, 42.81], [-11.64, -6.55, 42.81], [-11.64, -6.55, 39.79], [-10.81, -3.66, 39.79], [-10.81, -3.66, 36.76], [-11.64, -6.55, 36.76], [-11.67, -6.57, 33.76], [-10.8, -3.65, 33.73], [-7.05, -1.49, 48.77], [-4.12, -2.21, 48.82], [-7.88, -4.38, 45.83], [-7.05, -1.48, 45.81], [-7.05, -1.49, 42.81], [-7.89, -4.38, 42.81], [-7.89, -4.38, 39.79], [-7.05, -1.49, 39.79], [-7.05, -1.49, 36.8], [-7.89, -4.38, 36.78], [-7.85, -4.36, 33.82], [-7.04, -1.48, 33.84], [-3.29, 0.68, 48.77], [-0.36, -0.04, 48.82], [-4.12, -2.21, 45.83], [-3.29, 0.69, 45.81], [-3.29, 0.68, 42.81], [-4.13, -2.21, 42.81], [-4.13, -2.21, 39.79], [-3.29, 0.68, 39.79], [-3.28, 0.69, 36.76], [-4.12, -2.21, 36.8], [-4.16, -2.23, 33.87], [-3.31, 0.67, 33.73], [-18.32, -8.0, 48.77], [-15.4, -8.72, 48.82], [-0.36, -0.04, 45.83], [-18.32, -7.99, 45.81], [-18.33, -8.0, 42.81], [-0.37, -0.04, 42.81], [-0.37, -0.04, 39.79], [-18.33, -8.0, 39.79], [-18.34, -8.0, 36.77], [-0.37, -0.04, 36.74], [-0.35, -0.03, 33.72], [-18.29, -7.98, 33.76]], "largest_force_eV_per_A": 0.031}, "notes_on_the_results": {"warnings": ["RbHoSe₂'s bare levels, and so the dipole, are those of its partly filled plane, and may be far from a real surface's. So may the line-up, where the crystals hardly bond."]}, "run_times": ["structure search with the learned potential PET-MAD and D3 (132 atoms): 103 s on 16 vCPUs (Intel Xeon).", "r²SCAN+rVV10 potentials and edges of a bulk crystal in our DFT code, 2 runs (2 to 4 atoms): 4 to 6 s each on 16 vCPUs (AMD EPYC).", "HSE06 band edges of a bulk crystal in our DFT code (4 atoms): 20 s on 16 vCPUs (AMD EPYC).", "HSE06 band edges of a bulk crystal in our DFT code (2 atoms): 4 s on 16 vCPUs (AMD EPYC).", "r²SCAN+rVV10 relaxation of a slab in our DFT code, 3 runs (60 to 132 atoms): 56 to 788 s each on 16 vCPUs (Intel Xeon).", "r²SCAN+rVV10 single point of a slab in our DFT code, 3 runs (60 to 132 atoms): 55 to 567 s each on 16 vCPUs (AMD EPYC, Intel Xeon)."]}